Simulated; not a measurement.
{"material": "Fm-3m Au(100) on P4/nmm NdSF(001)", "family": "metals on semiconductors and insulators", "design": {"substrate": "NdSF", "film": "Au", "fit": 1}, "method": "One abrupt interface between two stoichiometric slabs in vacuum, at 0 K, with the film strained to the substrate. Indices are on the axes of each space group's standard setting. Each crystal was relaxed beforehand in r²SCAN+rVV10 in VASP. The learned potential PET-MAD ranked its faces and endings, and with D3 chose the arrangement, and but for magnetic metals and some other magnets set the film's thinning and inner displacements and each slab's far face, which DFT holds as they are. r²SCAN+rVV10 in our DFT code (PAW, 480 eV, dipole correction) relaxed up to 6 Å on each side of the interface, and the same atoms of each slab alone, for up to three pairs of endings. The values are those of the pair with the highest work of separation less the cost of its two cuts, which is the potential's less what the bare slabs gain in DFT. Band edges are those of the unstrained bulk crystals in HSE06, plus any spin–orbit shift from r²SCAN in VASP, lined up by the atoms' potentials in each slab's middle, and followed to the interface along any field there.", "check_against_measurements": {"summary": "The barriers were compared with published measurements on 249 pairs, whatever face was measured and with a pair's two barriers related by its measured gap, and were 0.45 eV off for electrons and 0.53 for holes (root mean square), with the largest misses on wide gaps. Their differences between two substrates under one metal beat predicting none, though for electrons only narrowly without the gaps of over 5 eV, but those between two metals on one substrate didn't: they were 0.44 eV off against 0.38, though 70% of those measured at 0.2 eV or more had the right sign. The works were compared with those of 62 pairs, mostly from liquid drops on ceramics or glass and then raised by 28% (the median by which the solid metals' calculated surface energies exceed their liquids' measured surface tensions), and were 0.76 J/m² too high on average, most of all on nitrides, SiC and diamond, and their differences were worse than predicting none (1.04 against 0.54 J/m²). The dipole is unchecked. Where two metals' barriers were calculated to differ by 0.65 eV or more, the measured difference was typically a third of that, so a ranking of metals is the calculation's, and may not hold in real contacts. The 25 electron barriers that were calculated at 0.6 eV or less, with 1.5 eV or more for holes, were 0.5 eV too low on average. About a fifth of the library was added after this comparison: most of its magnets, ordered alloys and semimetals, every crystal of over 24 atoms, and those with Pr, Nd or a noble gas. Eleven electron barriers with those metals, seven of them Cr's, were then 0.77 eV off, or 0.43 without Cr on BN, which was 2.2 eV too low. Three more were stopped unfinished.", "properties": {"electron barrier": {"bar": "missed, with an error in a change of substrate of 0.63 eV, against a bar of 0.40 and 1.31 for predicting no change", "least_change_taken_as_resolved": "0.65 eV"}, "hole barrier": {"bar": "missed, with an error in a change of substrate of 0.80 eV, against a bar of 0.40 and 1.71 for predicting no change", "least_change_taken_as_resolved": "0.8 eV"}}, "failed": {"a barrier's change between two metals on one substrate": "an error of 0.44 eV, against a bar of 0.40 and 0.38 for predicting no change", "work of separation": "an error in a change of 1.04 J/m², against a bar of 0.45 and 0.54 for predicting no change"}}, "warnings": ["The 4f electrons of Nd are held in the core, as for a trivalent atom, by pslibrary's PAW files with an added f projector that was set by agreement with VASP.", "In real NdSF, 4f levels can lie inside this gap, which may then be narrower, and neither code has them.", "Nothing tests how far the two crystals would react in time, or whether this interface could be grown. Other faces, endings or oxygen contents can give very different values."], "caution": "Some of these results are doubtful; see the notes after them.", "substrate": {"formula": "NdSF", "space_group": "P4/nmm", "lattice_lengths_A": [3.932, 3.932, 6.899], "face": "(001)", "cells_in_the_ending": 1, "outer_planes_before_relaxing": "S, Nd at 0.9 Å, F₂ at 2.4 Å", "on_the_relaxed_bare_face": "each element's outermost atom lies at a depth of 0.0 Å for S, 0.9 Å for Nd and 2.5 Å for F", "hse06_gap_eV": 2.05, "r2scan_rvv10_gap_without_spin_orbit_coupling_eV": 1.61, "spin_orbit_coupling_included": true, "bare_ionisation_energy_eV": 6.93, "bare_electron_affinity_eV": 4.88}, "film": {"formula": "Au", "space_group": "Fm-3m", "lattice_lengths_A": [4.112, 4.112, 4.112], "face": "(100)", "cells_in_the_ending": 1, "outer_planes_before_relaxing": "Au, Au at 2.1 Å", "note": "The lattice lengths are the unstrained crystal's, and the bare levels the strained film's.", "bare_work_function_eV": 5.1}, "fit": "9 cells of Au(100) on 5 of NdSF(001), with [01-1] along [120], in 77.3 Å² and 144 atoms; the film is strained by +0.8% and +0.8% in the plane and −1.4% along its normal", "values": {"electron_barrier_eV": 0.06, "hole_barrier_eV": 1.99, "work_of_separation_J_per_m2": 0.95, "shortest_distance_across_A": 2.5, "interface_dipole_eV": 0.16}, "standard_errors": {"electron_barrier_eV": 0.2, "hole_barrier_eV": 0.2, "interface_dipole_eV": 0.2}, "definitions": {"electron_barrier_eV": "The substrate's conduction edge less the Fermi level.", "hole_barrier_eV": "The Fermi level less the substrate's valence edge.", "work_of_separation_J_per_m2": "The energy to part the interface into two relaxed slabs, with the film still strained.", "shortest_distance_across_A": "The shortest distance between an atom of the substrate and one of the film.", "interface_dipole_eV": "How far joining raises the film's levels against the substrate's, from where a common vacuum level puts them.", "standard_errors": "Rough allowances for tied endings, a field in a slab, charge in r²SCAN's bands or a semimetal's gap on the k-mesh. They aren't statistical, and leave out the method's own error."}, "search": ["the learned potential PET-MAD, with D3's dispersion, relaxed 32 placings, and has a work of separation of 0.99 J/m² for this one", "NdSF ends, before relaxing and in one cell of its face, in S, Nd at 0.9 Å, F₂ at 2.4 Å", "the potential has no spin, and was given La in place of Nd"], "other_endings": [], "bonding": "shortest distance across 2.50 Å (Au–S, the film's atom first); contacts within 1.17 times their covalent radii and 0.7 Å of both atoms' shortest: Au–S 5.2 per nm² at 2.50–2.54 Å, Au–Nd 6.5 per nm² at 3.21–3.50 Å", "structure": {"cell_A": [[3.932, 7.864, 0.0], [-7.864, 3.932, 0.0], [0.0, 0.0, 44.8]], "symbols": "S Nd F F Nd S S Nd F F Nd S S Nd F F Nd S S Nd F F Nd S S Nd F F Nd S S Nd F F Nd S S Nd F F Nd S S Nd F F Nd S S Nd F F Nd S S Nd F F Nd S S Nd F F Nd S S Nd F F Nd S S Nd F F Nd S S Nd F F Nd S S Nd F F Nd S Au Au Au Au Au Au Au Au Au Au Au Au Au Au Au Au Au Au Au Au Au Au Au Au Au Au Au Au Au Au Au Au Au Au Au Au Au Au Au Au Au Au Au Au Au Au Au Au Au Au Au Au Au Au", "substrate_atoms": 90, "positions_from_the_learned_potential_A": [[-1.96, 3.93, 6.58], [-3.93, 5.89, 7.54], [-3.93, 3.93, 9.2], [-1.96, 5.89, 9.2], [-1.97, 3.93, 10.84], [-3.93, 5.9, 11.73], [-1.97, 3.93, 13.79], [-3.93, 5.9, 14.64], [-3.93, 3.93, 16.21], [-1.97, 5.9, 16.21], [-1.97, 3.93, 17.78], [-3.93, 5.9, 18.63], [-1.97, 3.93, 20.68], [-3.93, 5.9, 21.55], [-3.93, 3.94, 23.24], [-1.97, 5.9, 23.23], [-1.96, 3.94, 24.83], [-3.93, 5.92, 25.74], [-1.96, 7.86, 6.58], [-3.93, 9.82, 7.54], [-3.93, 7.86, 9.2], [-1.96, 9.83, 9.2], [-1.97, 7.86, 10.84], [-3.93, 9.83, 11.73], [-1.97, 7.86, 13.79], [-3.93, 9.83, 14.64], [-3.93, 7.86, 16.21], [-1.97, 9.83, 16.21], [-1.97, 7.86, 17.78], [-3.93, 9.83, 18.63], [-1.97, 7.86, 20.68], [-3.93, 9.83, 21.55], [-3.93, 7.87, 23.23], [-1.95, 9.83, 23.24], [-1.96, 7.86, 24.84], [-3.92, 9.82, 25.76], [-5.89, 3.93, 6.58], [0.01, 1.96, 7.54], [-3.93, 11.79, 9.2], [-5.89, 5.89, 9.2], [-5.9, 3.93, 10.84], [0.0, 1.97, 11.73], [-5.9, 3.93, 13.79], [0.0, 1.97, 14.64], [0.0, 0.0, 16.21], [-5.9, 5.9, 16.21], [-5.9, 3.93, 17.78], [0.0, 1.97, 18.63], [-5.9, 3.93, 20.68], [-0.0, 1.96, 21.55], [-3.93, 11.78, 23.24], [-5.9, 5.9, 23.24], [-5.89, 3.93, 24.84], [-0.01, 1.96, 25.73], [-5.89, 7.86, 6.58], [0.01, 5.89, 7.54], [0.01, 3.93, 9.2], [1.97, 5.89, 9.2], [-5.9, 7.86, 10.84], [0.0, 5.9, 11.73], [1.97, 3.93, 13.79], [0.0, 5.9, 14.64], [0.0, 3.93, 16.21], [1.97, 5.9, 16.21], [1.97, 3.93, 17.78], [0.0, 5.9, 18.63], [1.97, 3.93, 20.68], [0.0, 5.9, 21.56], [0.0, 3.92, 23.23], [1.98, 5.9, 23.24], [1.96, 3.93, 24.84], [-0.01, 5.89, 25.72], [1.97, 7.86, 6.58], [0.01, 9.82, 7.54], [0.01, 7.86, 9.2], [-1.96, 1.96, 9.2], [1.97, 7.86, 10.84], [-3.93, 1.97, 11.73], [1.97, 7.86, 13.79], [-3.93, 1.97, 14.64], [0.0, 7.86, 16.21], [-1.97, 1.97, 16.21], [1.97, 7.86, 17.78], [-3.93, 1.97, 18.63], [1.97, 7.86, 20.68], [-3.93, 1.96, 21.55], [0.01, 7.87, 23.24], [-1.97, 1.96, 23.23], [1.96, 7.86, 24.86], [-3.9, 1.97, 25.77], [0.08, 5.98, 38.22], [-1.89, 5.32, 36.21], [0.08, 5.98, 34.17], [-1.89, 5.34, 32.15], [0.08, 5.98, 30.16], [-1.84, 5.3, 28.12], [1.39, 8.6, 38.22], [-0.58, 7.94, 36.21], [1.39, 8.6, 34.17], [-0.56, 7.95, 32.15], [1.41, 8.63, 30.09], [-0.57, 7.9, 28.13], [-1.23, 3.36, 38.22], [-3.2, 2.7, 36.21], [-1.23, 3.36, 34.17], [-3.2, 2.7, 32.14], [-1.25, 3.33, 30.09], [-3.18, 2.79, 28.04], [-5.16, 8.6, 38.22], [0.73, 4.01, 36.21], [-5.16, 8.6, 34.17], [0.73, 4.01, 32.15], [-5.13, 8.58, 30.09], [0.76, 4.05, 28.13], [-3.85, 11.22, 38.22], [2.04, 6.63, 36.21], [-3.85, 11.23, 34.17], [2.05, 6.63, 32.15], [-3.87, 11.22, 30.13], [2.0, 6.64, 28.14], [-6.47, 5.98, 38.22], [-0.58, 1.39, 36.21], [-6.47, 5.98, 34.17], [-0.57, 1.41, 32.15], [-6.47, 6.0, 30.12], [-0.59, 1.31, 28.05], [-2.54, 7.29, 38.22], [-4.51, 6.63, 36.21], [-2.54, 7.29, 34.17], [-4.5, 6.63, 32.14], [-2.57, 7.31, 30.09], [-4.58, 6.65, 28.04], [-1.23, 9.91, 38.22], [-3.2, 9.25, 36.21], [-1.23, 9.92, 34.17], [-3.2, 9.26, 32.15], [-1.23, 9.89, 30.11], [-3.11, 9.24, 28.04], [-3.85, 4.67, 38.22], [-5.82, 4.01, 36.21], [-3.85, 4.67, 34.17], [-5.81, 4.02, 32.14], [-3.83, 4.67, 30.11], [-5.82, 4.01, 28.17]], "relaxed_positions_A": [[-1.96, 3.93, 6.58], [-3.93, 5.89, 7.54], [-3.93, 3.93, 9.2], [-1.96, 5.89, 9.2], [-1.97, 3.93, 10.84], [-3.93, 5.9, 11.73], [-1.97, 3.93, 13.79], [-3.93, 5.9, 14.64], [-3.93, 3.93, 16.21], [-1.97, 5.9, 16.21], [-1.97, 3.93, 17.78], [-3.93, 5.9, 18.63], [-1.97, 3.93, 20.68], [-3.94, 5.9, 21.54], [-3.93, 3.95, 23.13], [-1.98, 5.9, 23.12], [-1.97, 3.94, 24.7], [-3.94, 5.94, 25.54], [-1.96, 7.86, 6.58], [-3.93, 9.82, 7.54], [-3.93, 7.86, 9.2], [-1.96, 9.83, 9.2], [-1.97, 7.86, 10.84], [-3.93, 9.83, 11.73], [-1.97, 7.86, 13.79], [-3.93, 9.83, 14.64], [-3.93, 7.86, 16.21], [-1.97, 9.83, 16.21], [-1.97, 7.86, 17.78], [-3.93, 9.83, 18.63], [-1.97, 7.86, 20.68], [-3.93, 9.83, 21.54], [-3.93, 7.87, 23.11], [-1.94, 9.83, 23.14], [-1.96, 7.87, 24.71], [-3.91, 9.81, 25.55], [-5.89, 3.93, 6.58], [0.01, 1.96, 7.54], [-3.93, 11.79, 9.2], [-5.89, 5.89, 9.2], [-5.9, 3.93, 10.84], [0.0, 1.97, 11.73], [-5.9, 3.93, 13.79], [0.0, 1.97, 14.64], [0.0, 0.0, 16.21], [-5.9, 5.9, 16.21], [-5.9, 3.93, 17.78], [0.0, 1.97, 18.63], [-5.9, 3.93, 20.68], [-0.0, 1.96, 21.54], [-3.93, 11.78, 23.13], [-5.91, 5.9, 23.13], [-5.89, 3.93, 24.72], [-0.02, 1.95, 25.53], [-5.89, 7.86, 6.58], [0.01, 5.89, 7.54], [0.01, 3.93, 9.2], [1.97, 5.89, 9.2], [-5.9, 7.86, 10.84], [0.0, 5.9, 11.73], [1.97, 3.93, 13.79], [0.0, 5.9, 14.64], [0.0, 3.93, 16.21], [1.97, 5.9, 16.21], [1.97, 3.93, 17.78], [0.0, 5.9, 18.63], [1.97, 3.93, 20.68], [-0.0, 5.9, 21.55], [-0.0, 3.91, 23.12], [1.98, 5.9, 23.13], [1.96, 3.93, 24.71], [-0.01, 5.89, 25.5], [1.97, 7.86, 6.58], [0.01, 9.82, 7.54], [0.01, 7.86, 9.2], [-1.96, 1.96, 9.2], [1.97, 7.86, 10.84], [-3.93, 1.97, 11.73], [1.97, 7.86, 13.79], [-3.93, 1.97, 14.64], [0.0, 7.86, 16.21], [-1.97, 1.97, 16.21], [1.97, 7.86, 17.78], [-3.93, 1.97, 18.63], [1.97, 7.86, 20.68], [-3.93, 1.97, 21.54], [0.0, 7.88, 23.13], [-1.97, 1.96, 23.11], [1.97, 7.86, 24.72], [-3.89, 1.98, 25.56], [0.08, 5.97, 37.99], [-1.89, 5.31, 35.98], [0.08, 5.98, 33.95], [-1.89, 5.32, 31.93], [0.08, 5.97, 29.98], [-1.83, 5.28, 27.94], [1.39, 8.59, 37.99], [-0.58, 7.93, 35.98], [1.39, 8.6, 33.95], [-0.57, 7.95, 31.93], [1.39, 8.64, 29.89], [-0.62, 7.88, 27.94], [-1.23, 3.35, 37.99], [-3.2, 2.69, 35.98], [-1.23, 3.35, 33.95], [-3.2, 2.7, 31.93], [-1.23, 3.32, 29.88], [-3.19, 2.79, 27.86], [-5.17, 8.59, 37.99], [0.73, 4.0, 35.98], [-5.16, 8.6, 33.95], [0.73, 4.01, 31.93], [-5.12, 8.6, 29.89], [0.79, 4.07, 27.94], [-3.85, 11.21, 37.99], [2.04, 6.62, 35.98], [-3.85, 11.22, 33.95], [2.05, 6.63, 31.93], [-3.86, 11.22, 29.92], [1.98, 6.68, 27.94], [-6.48, 5.97, 37.99], [-0.58, 1.38, 35.98], [-6.47, 5.98, 33.95], [-0.57, 1.39, 31.93], [-6.47, 5.98, 29.91], [-0.58, 1.32, 27.88], [-2.54, 7.28, 37.99], [-4.51, 6.62, 35.98], [-2.54, 7.29, 33.95], [-4.5, 6.63, 31.93], [-2.58, 7.28, 29.88], [-4.58, 6.63, 27.87], [-1.23, 9.9, 37.99], [-3.2, 9.25, 35.98], [-1.23, 9.91, 33.95], [-3.2, 9.26, 31.93], [-1.23, 9.9, 29.91], [-3.11, 9.24, 27.87], [-3.85, 4.66, 37.99], [-5.82, 4.0, 35.98], [-3.85, 4.67, 33.95], [-5.82, 4.01, 31.94], [-3.85, 4.67, 29.91], [-5.83, 4.0, 27.93]], "largest_force_eV_per_A": 0.028}, "notes_on_the_results": {"known_limit": "Against measurements of liquid metals on crystals with a gap, this method's works of separation did worse than predicting no change. They are those of ideal, clean faces, and can be many times the measured ones, above all on diamond, SiC and nitrides. ", "warnings": ["The Fermi level has reached r²SCAN's own conduction band, whose carriers hold it back, so the barriers are less sure. The edges are read just behind the relaxed atoms."]}, "run_times": ["structure search with the learned potential PET-MAD and D3 (144 atoms): 150 s on 16 vCPUs (AMD EPYC).", "r²SCAN+rVV10 potentials and edges of a bulk crystal in our DFT code (6 atoms): 4 s on 16 vCPUs (AMD EPYC).", "HSE06 band edges of a bulk crystal in our DFT code (6 atoms): 16 s on 16 vCPUs (AMD EPYC).", "r²SCAN+rVV10 relaxation of a slab in our DFT code, 3 runs (54 to 144 atoms): 50 to 798 s each on 16 vCPUs (AMD EPYC, Intel Xeon).", "r²SCAN+rVV10 single point of a slab in our DFT code, 3 runs (54 to 144 atoms): 38 to 551 s each on 16 vCPUs (AMD EPYC)."]}